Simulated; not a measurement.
{"formula": "Fr2NaTlI6", "space_group": "Fm-3m", "property": "orbital make-up of the electronic states", "method": {"name": "r²SCAN+rVV10, with Löwdin's projections of the states", "program": "our DFT code", "known_error": "In our tests on 61 crystals, our DFT code and VASP agreed within 0.05 eV on a centre and 1 point on a share nine times in ten, but another choice of orbitals often changes a share by 10 to 60% of itself, and typically moves a centre by 0.1 eV, or by 0.3 for an early metal's d and 0.7 for a metal's p."}, "notes": ["Our DFT code projects the states on free atoms' orbitals, made orthogonal by Löwdin's method, and our own script averages over energy, so counts and shares are approximate.", "A shell's centre is the mean energy of the middle 80% of its filled states, over all its element's atoms, and its marks are the means around their 10% and 90% points. Its count includes its share of the bonds, so a formally empty shell has one too.", "Energies are from the valence-band top, and states are counted down to −17 eV. A shell may have gaps between its marks, so its centre is a mean and needn't be a level. Weight in a distant band can pull a mark far out, and the centre too.", "The shares of the highest filled and the lowest empty state are means over any states that are degenerate with them. Those within 0.3 eV can differ, since a flatter band nearby can outweigh that state.", "The rest of the states lies in shells that aren't named, such as most elements' outer s, or in no orbital, as between the atoms. Most metals' empty p shells aren't projected on, so their neighbours' counts and shares take in part of that weight.", "These states are calculated without spin–orbit coupling, which would split I 5p and Tl 6p, and could mix or swap the make-up of the band edges.", "The remaining notes are on the crystal's structure and ground state.", "Nearly all the compounds of Fr from which the hull is built are copies of like elements' compounds, so a missing competing phase is likelier than usual.", "The ground state's two gaps alone don't show whether spin–orbit coupling has inverted the bands."], "caution": "The crystal's structure or ground state is in some doubt; see the notes after the results.", "structure": {"cell": {"a": 12.094}, "sites": [["Fr", "8c", 0.25, 0.25, 0.25], ["Na", "4a", 0, 0, 0], ["Tl", "4b", 0.5, 0.5, 0.5], ["I", "24e", 0.2542, 0, 0]], "relaxed_in": "r²SCAN+rVV10", "starting_structure": "a guess, made by putting other elements into another crystal's structure, with its cell estimated from like compounds, by learned potentials and a fit to DFT's volumes"}, "values": {"filled_shells": {"Tl 6s": {"electrons_per_atom": 1.3, "centre_eV": -6.01, "lower_mark_eV": -10.6, "upper_mark_eV": -5.5}, "Tl 6p": {"electrons_per_atom": 1.6, "centre_eV": null, "lower_mark_eV": null, "upper_mark_eV": -2.0}, "I 5p": {"electrons_per_atom": 5.5, "centre_eV": -1.09, "lower_mark_eV": -2.7, "upper_mark_eV": -0.3}}, "shares_within_0.3_eV_of_the_valence_band_top_percent": {"I 5p": 99, "the rest": 1}, "shares_within_0.3_eV_of_the_conduction_band_bottom_percent": {"I 5p": 48, "Tl 6s": 33, "the rest": 18}, "shares_of_the_highest_filled_state_percent": {"I 5p": 100}, "shares_of_the_lowest_empty_state_percent": {"I 5p": 40, "Tl 6s": 37, "the rest": 23}}, "ground_state": {"method": "r²SCAN+rVV10", "program": "our DFT code", "energy_above_hull_meV_per_atom": 43, "magnetic_order": "none"}, "notes_on_the_results": {"notes": ["Part of Tl 6p lies far down, among the s bands, which pull its lower mark down to −11.5 eV, and can pull its centre too, which comes out at −5.23 eV, so neither is given as a value.", "The remaining notes are on the crystal's structure and ground state.", "In r²SCAN+rVV10, a gap as narrow as this crystal's is often half the real one, or less."]}, "run_times": {"this_property": ["Our DFT code, r²SCAN+rVV10 single point with density of states (10 atoms, 5×5×5 k-mesh, 8×8×8 k-mesh for the density of states): 28 s on 16 vCPUs (Intel Xeon)."]}}